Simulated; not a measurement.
{"series": "Adsorption of OH on metals with adsorbed O", "what_changes": "the metal, with its usual cover of O", "about": "These values are gathered from the members' own records, and the series may have further members that aren't given here. A pair of members is compared in the methods that have both. The methods disagree on it if two put it in opposite orders, each by more than any stated margin, and it's otherwise too close to tell if one is within that margin. Signs are counted likewise. A percentage is null where the mean size is within the margin. Agreement between methods doesn't show that they're right.", "quantities": [{"quantity": "adsorption energy, in eV", "methods_and_checks": ["Plane-wave PAW DFT, with one adsorbate in a periodic slab's cell. A learned potential proposed the poses, r²SCAN+rVV10 relaxed the best, and the other functionals took its lowest structure, which they relaxed again on metals and left as it was elsewhere, so another form may be lower in them. Each value is for the lowest structure found in which the adsorbate stays whole, counted from the clean slab and the free adsorbate, and is negative for binding. A member that reacted in every start, or in effect in its lowest structure, is missing. Reactions weren't searched for and no barrier was calculated, so a member with no remark on a lower product may be only metastable too. Members can also differ in their cell, as each one's coverage shows, and unlike surfaces in their slab's thickness and in how fully they're ended."], "members": [{"member": "Mo(110), with half a layer of O in threefold hollows (2×1)", "note": "0.9 per nm²; O bonded to the surface's Mo at 2.10 Å; its class is unchecked against measurements", "r²SCAN+rVV10": -4.28, "rev-vdW-DF2": -4.28, "vdW-DF2": -3.79, "RPBE": -3.58}, {"member": "W(110), with half a layer of O in threefold hollows (2×1)", "note": "0.9 per nm²; O bonded to the surface's W at 2.10 Å; its class is unchecked against measurements", "r²SCAN+rVV10": -4.27, "rev-vdW-DF2": -4.27, "vdW-DF2": -3.75, "RPBE": -3.58}, {"member": "Ir(111), with a quarter layer of O in fcc hollows (2×2)", "note": "1.0 per nm²; O bonded to the surface's Ir at 1.95 Å; its class is unchecked against measurements", "r²SCAN+rVV10": -2.81, "rev-vdW-DF2": -2.91, "vdW-DF2": -2.53, "RPBE": -2.37}, {"member": "Pt(111), with a quarter layer of O in fcc hollows (2×2)", "note": "0.9 per nm²; O bonded to the surface's Pt at 1.97 Å; its class is unchecked against measurements; its own record has a doubt", "r²SCAN+rVV10": -2.24, "rev-vdW-DF2": -2.35, "vdW-DF2": -1.98, "RPBE": -1.83}], "agreement": {"margin": 0.05, "all methods": {"on_each_member's_sign": {"agree": 4, "disagree": 0}, "on_each_pair's_order": {"agree": 5, "disagree": 0, "too_close_to_tell": 1}}, "rev-vdW-DF2 against r²SCAN+rVV10": {"on_each_member's_sign": {"agree": 4, "disagree": 0}, "on_each_pair's_order": {"agree": 5, "disagree": 0, "too_close_to_tell": 1}, "mean_difference": -0.0525, "mean_absolute_difference_as_percent_of_the_mean_size": 1.5, "mean_absolute_difference_in_changes_between_members_as_percent_of_their_mean_size": 5.7}, "vdW-DF2 against r²SCAN+rVV10": {"on_each_member's_sign": {"agree": 4, "disagree": 0}, "on_each_pair's_order": {"agree": 5, "disagree": 0, "too_close_to_tell": 1}, "mean_difference": 0.388, "mean_absolute_difference_as_percent_of_the_mean_size": 11.4, "mean_absolute_difference_in_changes_between_members_as_percent_of_their_mean_size": 13.1}, "RPBE against r²SCAN+rVV10": {"on_each_member's_sign": {"agree": 4, "disagree": 0}, "on_each_pair's_order": {"agree": 5, "disagree": 0, "too_close_to_tell": 1}, "mean_difference": 0.56, "mean_absolute_difference_as_percent_of_the_mean_size": 16.5, "mean_absolute_difference_in_changes_between_members_as_percent_of_their_mean_size": 14.8}}}]}